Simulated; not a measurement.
{"material": "Pnma YCuS₂(100) on Pnma SrTa₂O₆(101)", "family": "junctions of semiconductors and insulators", "design": {"substrate": "SrTa2O6", "film": "YCuS2", "fit": 1}, "method": "One abrupt interface between two stoichiometric slabs in vacuum, at 0 K, with the film strained to the substrate. Indices are on the axes of each space group's standard setting. Each crystal was relaxed beforehand in r²SCAN+rVV10 in VASP. The learned potential PET-MAD ranked its faces and endings, and with D3 chose the arrangement, and but for magnetic metals and some other magnets set the film's thinning and inner displacements and each slab's far face, which DFT holds as they are. r²SCAN+rVV10 in our DFT code (PAW, 480 eV, dipole correction) relaxed up to 6 Å on each side of the interface, and the same atoms of each slab alone, for up to three pairs of endings. The values are those of the pair with the highest work of separation less the cost of its two cuts, which is the potential's less what the bare slabs gain in DFT. Band edges are those of the unstrained bulk crystals in HSE06, plus any spin–orbit shift from r²SCAN in VASP, lined up by the atoms' potentials in each slab's middle, and followed to the interface along any field there.", "check_against_measurements": {"summary": "The valence offsets were compared with published measurements on 103 pairs, whatever face was measured, and the conduction offsets on 40, many of them derived from measured gaps. They were 0.91 and 0.93 eV off (root mean square). Half of the valence offsets were within 0.38 eV, but 19 missed by over 1 eV, and the worst by 3.9 eV. Sorted afterwards, those with a face that is said to be made neutral by a partly filled plane, or with a warning of a field, did no better than predicting no change, and those with a gap of over 6 eV were about 1.2 eV off. The work and the dipole are unchecked. About a fifth of the library was added after this comparison: most of its magnets, ordered alloys and semimetals, every crystal of over 24 atoms, and those with Pr, Nd or a noble gas.", "properties": {"valence offset": {"bar": "missed, with a mean error in a change of 0.92 eV, against a bar of 0.35 and 1.76 for predicting no change", "least_change_taken_as_resolved": "0.95 eV"}, "conduction offset": {"bar": "missed, with a mean error in a change of 0.70 eV, against a bar of 0.35 and 1.42 for predicting no change", "least_change_taken_as_resolved": "0.95 eV"}}}, "warnings": ["Only those faces of SrTa₂O₆ that have small cells were tried, so it may have one of lower energy.", "Nothing tests how far the two crystals would react in time, or whether this interface could be grown. Other faces, endings or oxygen contents can give very different values."], "caution": "Some of these results are doubtful; see the notes after them.", "substrate": {"formula": "SrTa2O6", "space_group": "Pnma", "lattice_lengths_A": [11.004, 7.622, 5.608], "face": "(101)", "cells_in_the_ending": 1, "outer_planes_before_relaxing": "Sr, SrO₂ at 0.4 Å, O₃ at 1.2 Å, Ta₂O₅ at 1.6 Å (the cut goes through a plane of Sr₂, and leaves it partly filled, with Sr)", "on_the_relaxed_bare_face": "each element's outermost atom lies at a depth of 0.0 Å for Sr, 0.0 Å for O and 1.3 Å for Ta", "hse06_gap_eV": 4.8, "r2scan_rvv10_gap_without_spin_orbit_coupling_eV": 3.81, "spin_orbit_coupling_included": true, "bare_ionisation_energy_eV": 6.29, "bare_electron_affinity_eV": 1.49}, "film": {"formula": "YCuS2", "space_group": "Pnma", "lattice_lengths_A": [13.398, 3.93, 6.229], "face": "(100)", "cells_in_the_ending": 1, "outer_planes_before_relaxing": "S, Y at 0.9 Å, CuS at 2.2 Å", "on_the_relaxed_bare_face": "each element's outermost atom lies at a depth of 0.0 Å for S, 1.1 Å for Y and 2.1 Å for Cu", "note": "The lattice lengths are the unstrained crystal's, and the bare levels the strained film's.", "hse06_gap_eV": 2.65, "r2scan_rvv10_gap_without_spin_orbit_coupling_eV": 1.89, "spin_orbit_coupling_included": true, "bare_ionisation_energy_eV": 6.25, "bare_electron_affinity_eV": 3.6}, "fit": "4 cells of YCuS₂(100) on 1 of SrTa₂O₆(101), with [010] along [010], in 94.1 Å² and 240 atoms; the film is strained by −0.9% and −3.0% in the plane and +2.0% along its normal", "values": {"valence_offset_eV": 2.53, "conduction_offset_eV": 0.38, "work_of_separation_J_per_m2": 0.8, "shortest_distance_across_A": 2.29, "interface_dipole_eV": 2.48, "alignment": "staggered (type II), with the lower conduction edge in SrTa₂O₆ and the higher valence edge in YCuS₂"}, "standard_errors": {}, "definitions": {"valence_offset_eV": "The film's valence edge less the substrate's.", "conduction_offset_eV": "The film's conduction edge less the substrate's.", "work_of_separation_J_per_m2": "The energy to part the interface into two relaxed slabs, with the film still strained.", "shortest_distance_across_A": "The shortest distance between an atom of the substrate and one of the film.", "interface_dipole_eV": "How far joining raises the film's levels against the substrate's, from where a common vacuum level puts them."}, "search": ["the learned potential PET-MAD, with D3's dispersion, relaxed 48 placings of 3 pairs of endings, and has a work of separation of 0.87 J/m² for this one", "SrTa₂O₆ ends, before relaxing and in one cell of its face, in Sr, SrO₂ at 0.4 Å, O₃ at 1.2 Å, Ta₂O₅ at 1.6 Å (the cut goes through a plane of Sr₂, and leaves it partly filled, with Sr)", "YCuS₂ ends, before relaxing and in one cell of its face, in S, Y at 0.9 Å, CuS at 2.2 Å"], "other_endings": ["in the same DFT with SrTa₂O₆ ending in another arrangement of the same planes, which ranks 0.05 J/m² behind: valence offset +2.05 eV, conduction offset −0.10 eV, dipole +2.14 eV and work of separation 0.77 J/m², with a bare ionisation energy of 6.16 eV for SrTa₂O₆ and Y–O nearest across (its joined cell's furthest atom, of Sr, moved 1.34 Å; less sure, for a rearranged joined cell)", "in the same DFT with SrTa₂O₆ ending in O, Sr at 0.4 Å, SrO at 0.7 Å, O₃ at 1.6 Å (the cut goes through a plane of SrO₂, and leaves it partly filled, with O), which ranks 0.09 J/m² behind: valence offset +2.70 eV, conduction offset +0.54 eV, dipole +2.04 eV and work of separation 0.82 J/m², with a bare ionisation energy of 6.91 eV for SrTa₂O₆ and Y–O nearest across (its joined cell's furthest atom, of O, moved 0.95 Å)"], "bonding": "shortest distance across 2.29 Å (Y–O, the film's atom first); contacts within 1.17 times their covalent radii and 0.7 Å of both atoms' shortest: Y–O 5.3 per nm² at 2.29–2.74 Å, S–Ta 2.1 per nm² at 2.94 Å, S–Sr 4.2 per nm² at 2.97–3.13 Å", "structure": {"cell_A": [[7.622, 0.0, 0.0], [0.0, 12.351, 0.0], [0.0, 0.0, 53.76]], "symbols": "Sr O O Sr O O O O O Ta Ta O O O O Ta Ta O O Ta Ta O O O O Ta Ta O O O O O Sr O O Sr Sr O O Sr O O O O O Ta Ta O O O O Ta Ta O O Ta Ta O O O O Ta Ta O O O O O Sr O O Sr Sr O O Sr O O O O O Ta Ta O O O O Ta Ta O O Ta Ta O O O O Ta Ta O O O O O Sr O O Sr Sr O O Sr O O O O O Ta Ta O O O O Ta Ta O O Ta Ta O O O O Ta Ta O O O O O Sr O O Sr S Y Cu S S Cu Y S S Y Cu S S Cu Y S S Y Cu S S Cu Y S S Y Cu S S Cu Y S S Y Cu S S Cu Y S S Y Cu S S Cu Y S S Y Cu S S Cu Y S S Y Cu S S Cu Y S S Y Cu S S Cu Y S S Y Cu S S Cu Y S S Y Cu S S Cu Y S S Y Cu S S Cu Y S", "substrate_atoms": 144, "positions_from_the_learned_potential_A": [[5.71, 1.72, 6.87], [4.14, 5.91, 6.91], [7.29, 5.91, 6.91], [5.72, 7.7, 7.09], [5.72, 10.53, 7.39], [7.39, 3.08, 7.8], [4.03, 3.08, 7.8], [0.14, 8.82, 8.07], [3.68, 8.82, 8.07], [7.57, 10.83, 8.18], [3.86, 10.83, 8.18], [1.91, 4.87, 8.45], [4.11, 0.34, 8.07], [7.32, 0.34, 8.06], [1.91, 10.95, 7.94], [7.6, 4.92, 8.37], [3.84, 4.92, 8.37], [1.91, 1.58, 9.06], [5.72, 5.03, 9.07], [0.08, 1.94, 9.52], [3.73, 1.94, 9.52], [5.72, 8.24, 9.69], [3.51, 6.44, 9.84], [0.3, 6.44, 9.84], [5.72, 1.86, 9.67], [0.05, 8.25, 9.94], [3.77, 8.24, 9.94], [7.38, 10.58, 9.98], [4.05, 10.58, 9.98], [0.23, 3.62, 10.31], [3.58, 3.62, 10.31], [1.91, 8.81, 10.3], [1.91, 11.27, 11.19], [3.48, 0.93, 11.16], [0.33, 0.93, 11.16], [1.91, 5.11, 11.43], [5.72, 4.2, 11.48], [4.15, 8.5, 11.89], [7.28, 8.5, 11.88], [5.72, 10.61, 11.93], [5.72, 0.72, 12.65], [7.36, 5.67, 12.8], [4.08, 5.67, 12.8], [0.26, 11.37, 13.04], [3.55, 11.37, 13.04], [7.59, 1.11, 13.11], [3.84, 1.11, 13.11], [1.91, 7.34, 13.11], [4.19, 2.98, 13.27], [7.24, 2.98, 13.27], [1.91, 1.33, 13.44], [7.59, 7.48, 13.48], [3.84, 7.48, 13.48], [1.91, 4.35, 13.95], [5.72, 7.62, 14.06], [0.03, 4.49, 14.53], [3.78, 4.49, 14.53], [5.72, 10.64, 14.58], [3.43, 8.99, 14.75], [0.38, 8.99, 14.75], [5.72, 4.63, 14.9], [0.03, 10.86, 14.91], [3.78, 10.86, 14.91], [7.36, 0.6, 14.98], [4.08, 0.6, 14.98], [0.26, 6.3, 15.22], [3.55, 6.3, 15.22], [1.91, 11.25, 15.36], [1.91, 1.37, 16.12], [3.43, 3.52, 16.14], [0.38, 3.52, 16.14], [1.91, 7.74, 16.5], [5.72, 6.77, 16.51], [4.19, 10.99, 16.87], [7.24, 10.99, 16.87], [5.72, 0.79, 16.89], [5.72, 3.27, 17.65], [7.36, 8.21, 17.79], [4.08, 8.21, 17.79], [0.26, 1.56, 18.03], [3.55, 1.56, 18.03], [7.59, 3.66, 18.1], [3.84, 3.66, 18.1], [1.91, 9.89, 18.11], [4.19, 5.53, 18.26], [7.24, 5.53, 18.26], [1.91, 3.88, 18.43], [7.59, 10.02, 18.48], [3.84, 10.02, 18.48], [1.91, 6.9, 18.95], [5.72, 10.16, 19.06], [0.03, 7.04, 19.53], [3.78, 7.04, 19.53], [5.72, 0.83, 19.57], [3.43, 11.54, 19.74], [0.38, 11.54, 19.74], [5.72, 7.17, 19.9], [0.03, 1.06, 19.9], [3.78, 1.06, 19.9], [7.36, 3.15, 19.97], [4.08, 3.15, 19.97], [0.26, 8.85, 20.21], [3.55, 8.85, 20.21], [1.91, 1.44, 20.36], [1.9, 3.91, 21.09], [3.45, 6.05, 21.14], [0.36, 6.05, 21.14], [1.91, 10.32, 21.52], [5.72, 9.39, 21.5], [4.18, 1.21, 21.85], [7.25, 1.21, 21.85], [5.72, 3.31, 21.79], [5.72, 5.81, 22.67], [7.34, 10.77, 22.83], [4.1, 10.77, 22.83], [0.2, 4.02, 23.04], [3.61, 4.01, 23.04], [7.57, 6.32, 23.08], [3.86, 6.32, 23.08], [1.9, 0.18, 23.1], [4.22, 8.14, 23.32], [7.21, 8.14, 23.32], [1.91, 6.43, 23.35], [7.57, 0.23, 23.48], [3.87, 0.23, 23.48], [1.9, 9.33, 24.06], [5.72, 0.43, 23.96], [0.07, 9.63, 24.68], [3.74, 9.63, 24.68], [5.72, 3.52, 25.06], [3.5, 1.81, 24.8], [0.31, 1.81, 24.79], [5.72, 9.64, 25.24], [0.03, 3.7, 24.85], [3.78, 3.7, 24.85], [7.47, 5.74, 24.9], [3.96, 5.74, 24.9], [0.4, 11.42, 25.12], [3.4, 11.42, 25.12], [1.91, 3.94, 25.44], [1.91, 6.57, 26.02], [3.37, 8.79, 26.35], [0.45, 8.79, 26.35], [1.9, 0.55, 26.32], [1.9, 1.78, 46.89], [7.62, 9.32, 45.8], [1.91, 0.96, 44.77], [1.9, 10.99, 44.62], [7.62, 1.75, 43.52], [7.62, 11.79, 43.46], [1.9, 3.3, 42.26], [7.62, 11.03, 41.31], [1.9, 1.76, 40.05], [7.62, 0.19, 39.09], [1.91, 2.58, 37.92], [1.9, 11.08, 37.76], [0.0, 1.77, 36.76], [7.62, 10.27, 36.6], [1.91, 0.31, 35.43], [7.62, 11.09, 34.48], [1.9, 1.83, 33.21], [7.62, 9.56, 32.22], [1.9, 0.96, 31.13], [1.9, 11.01, 30.98], [0.03, 1.84, 29.98], [7.55, 11.78, 30.1], [1.9, 3.52, 29.0], [7.55, 11.36, 27.94], [1.9, 7.96, 46.89], [7.62, 3.15, 45.8], [1.91, 7.14, 44.77], [1.9, 4.81, 44.62], [7.62, 7.93, 43.52], [7.62, 5.61, 43.46], [1.9, 9.47, 42.26], [7.62, 4.86, 41.31], [1.9, 7.94, 40.05], [7.62, 6.37, 39.09], [1.91, 8.76, 37.92], [1.9, 4.91, 37.76], [0.0, 7.95, 36.76], [7.62, 4.1, 36.6], [1.91, 6.49, 35.43], [7.62, 4.92, 34.48], [1.9, 8.01, 33.21], [7.61, 3.4, 32.31], [1.9, 7.41, 30.93], [1.9, 5.04, 31.07], [7.59, 8.11, 29.7], [7.58, 5.8, 29.76], [1.9, 9.55, 28.14], [7.62, 4.71, 27.67], [5.71, 1.78, 46.89], [3.81, 9.32, 45.8], [5.72, 0.96, 44.77], [5.71, 10.99, 44.62], [3.81, 1.75, 43.52], [3.81, 11.79, 43.46], [5.71, 3.3, 42.26], [3.81, 11.03, 41.31], [5.72, 1.76, 40.05], [3.81, 0.19, 39.09], [5.72, 2.58, 37.92], [5.71, 11.08, 37.76], [3.81, 1.77, 36.76], [3.81, 10.27, 36.6], [5.72, 0.31, 35.43], [3.81, 11.09, 34.48], [5.71, 1.83, 33.21], [3.81, 9.56, 32.22], [5.71, 1.07, 31.1], [5.71, 11.13, 31.23], [3.79, 1.84, 29.98], [3.87, 11.79, 30.1], [5.72, 3.38, 28.88], [3.86, 11.37, 27.95], [5.71, 7.96, 46.89], [3.81, 3.15, 45.8], [5.72, 7.14, 44.77], [5.71, 4.81, 44.62], [3.81, 7.93, 43.52], [3.81, 5.61, 43.46], [5.71, 9.47, 42.26], [3.81, 4.86, 41.31], [5.72, 7.94, 40.05], [3.81, 6.37, 39.09], [5.72, 8.76, 37.92], [5.71, 4.91, 37.76], [3.81, 7.95, 36.76], [3.81, 4.1, 36.6], [5.72, 6.49, 35.43], [3.81, 4.92, 34.48], [5.71, 8.01, 33.21], [3.81, 3.4, 32.31], [5.72, 7.36, 30.99], [5.71, 4.96, 30.99], [3.84, 8.11, 29.7], [3.84, 5.81, 29.76], [5.7, 9.51, 27.52], [3.82, 4.72, 27.67]], "relaxed_positions_A": [[5.71, 1.72, 6.87], [4.14, 5.91, 6.91], [7.29, 5.91, 6.91], [5.72, 7.7, 7.09], [5.72, 10.53, 7.39], [7.39, 3.08, 7.8], [4.03, 3.08, 7.8], [0.14, 8.82, 8.07], [3.68, 8.82, 8.07], [7.57, 10.83, 8.18], [3.86, 10.83, 8.18], [1.91, 4.87, 8.45], [4.11, 0.34, 8.07], [7.32, 0.34, 8.06], [1.91, 10.95, 7.94], [7.6, 4.92, 8.37], [3.84, 4.92, 8.37], [1.91, 1.58, 9.06], [5.72, 5.03, 9.07], [0.08, 1.94, 9.52], [3.73, 1.94, 9.52], [5.72, 8.24, 9.69], [3.51, 6.44, 9.84], [0.3, 6.44, 9.84], [5.72, 1.86, 9.67], [0.05, 8.25, 9.94], [3.77, 8.24, 9.94], [7.38, 10.58, 9.98], [4.05, 10.58, 9.98], [0.23, 3.62, 10.31], [3.58, 3.62, 10.31], [1.91, 8.81, 10.3], [1.91, 11.27, 11.19], [3.48, 0.93, 11.16], [0.33, 0.93, 11.16], [1.91, 5.11, 11.43], [5.72, 4.2, 11.48], [4.15, 8.5, 11.89], [7.28, 8.5, 11.88], [5.72, 10.61, 11.93], [5.72, 0.72, 12.65], [7.36, 5.67, 12.8], [4.08, 5.67, 12.8], [0.26, 11.37, 13.04], [3.55, 11.37, 13.04], [7.59, 1.11, 13.11], [3.84, 1.11, 13.11], [1.91, 7.34, 13.11], [4.19, 2.98, 13.27], [7.24, 2.98, 13.27], [1.91, 1.33, 13.44], [7.59, 7.48, 13.48], [3.84, 7.48, 13.48], [1.91, 4.35, 13.95], [5.72, 7.62, 14.06], [0.03, 4.49, 14.53], [3.78, 4.49, 14.53], [5.72, 10.64, 14.58], [3.43, 8.99, 14.75], [0.38, 8.99, 14.75], [5.72, 4.63, 14.9], [0.03, 10.86, 14.91], [3.78, 10.86, 14.91], [7.36, 0.6, 14.98], [4.08, 0.6, 14.98], [0.26, 6.3, 15.22], [3.55, 6.3, 15.22], [1.91, 11.25, 15.36], [1.91, 1.37, 16.12], [3.43, 3.52, 16.14], [0.38, 3.52, 16.14], [1.91, 7.74, 16.5], [5.72, 6.77, 16.51], [4.19, 10.99, 16.87], [7.24, 10.99, 16.87], [5.72, 0.79, 16.89], [5.72, 3.27, 17.65], [7.36, 8.21, 17.79], [4.08, 8.21, 17.79], [0.26, 1.56, 18.03], [3.55, 1.56, 18.03], [7.59, 3.66, 18.1], [3.84, 3.66, 18.1], [1.91, 9.89, 18.11], [4.19, 5.53, 18.26], [7.24, 5.53, 18.26], [1.91, 3.88, 18.43], [7.59, 10.02, 18.48], [3.84, 10.02, 18.48], [1.91, 6.9, 18.95], [5.72, 10.16, 19.06], [0.03, 7.04, 19.53], [3.78, 7.04, 19.53], [5.72, 0.83, 19.57], [3.43, 11.54, 19.74], [0.38, 11.54, 19.74], [5.72, 7.17, 19.9], [0.03, 1.06, 19.9], [3.78, 1.06, 19.9], [7.36, 3.15, 19.97], [4.08, 3.15, 19.97], [0.26, 8.85, 20.21], [3.55, 8.85, 20.21], [1.91, 1.44, 20.36], [1.91, 3.9, 21.12], [3.45, 6.05, 21.13], [0.37, 6.05, 21.13], [1.91, 10.31, 21.54], [5.72, 9.39, 21.51], [4.18, 1.21, 21.85], [7.25, 1.21, 21.85], [5.72, 3.31, 21.82], [5.72, 5.83, 22.65], [7.33, 10.77, 22.82], [4.1, 10.77, 22.83], [0.19, 4.04, 23.05], [3.62, 4.04, 23.05], [7.57, 6.31, 23.08], [3.86, 6.31, 23.08], [1.91, 0.17, 23.08], [4.22, 8.13, 23.32], [7.22, 8.13, 23.32], [1.91, 6.44, 23.33], [7.57, 0.23, 23.48], [3.87, 0.24, 23.49], [1.91, 9.35, 24.04], [5.72, 0.43, 23.97], [0.07, 9.62, 24.67], [3.74, 9.62, 24.67], [5.72, 3.51, 25.06], [3.49, 1.82, 24.78], [0.32, 1.82, 24.77], [5.72, 9.63, 25.23], [0.03, 3.71, 24.88], [3.78, 3.71, 24.88], [7.46, 5.75, 24.9], [3.97, 5.75, 24.9], [0.41, 11.43, 25.11], [3.4, 11.43, 25.11], [1.91, 3.95, 25.43], [1.91, 6.56, 26.05], [3.37, 8.78, 26.33], [0.45, 8.77, 26.33], [1.9, 0.54, 26.33], [1.9, 1.73, 46.87], [7.62, 9.27, 45.78], [1.91, 0.91, 44.75], [1.9, 10.94, 44.6], [7.62, 1.7, 43.5], [7.62, 11.74, 43.45], [1.9, 3.25, 42.24], [7.62, 10.98, 41.3], [1.9, 1.72, 40.03], [7.62, 0.15, 39.07], [1.91, 2.53, 37.9], [1.9, 11.04, 37.74], [0.0, 1.72, 36.75], [7.62, 10.22, 36.59], [1.91, 0.26, 35.42], [7.62, 11.04, 34.46], [1.9, 1.78, 33.2], [7.61, 9.52, 32.22], [1.9, 0.91, 31.12], [1.9, 10.96, 30.94], [0.02, 1.8, 29.95], [7.55, 11.74, 30.1], [1.9, 3.46, 29.0], [7.52, 11.35, 27.92], [1.9, 7.91, 46.87], [7.62, 3.1, 45.78], [1.91, 7.09, 44.75], [1.9, 4.76, 44.6], [7.62, 7.88, 43.5], [7.62, 5.56, 43.45], [1.9, 9.42, 42.24], [7.62, 4.81, 41.3], [1.9, 7.89, 40.03], [7.62, 6.32, 39.07], [1.91, 8.71, 37.9], [1.9, 4.86, 37.74], [0.0, 7.9, 36.75], [7.62, 4.05, 36.59], [1.91, 6.44, 35.42], [7.62, 4.87, 34.46], [1.9, 7.96, 33.2], [7.61, 3.35, 32.3], [1.9, 7.36, 30.93], [1.9, 5.01, 31.05], [7.58, 8.06, 29.68], [7.59, 5.78, 29.75], [1.89, 9.57, 28.17], [7.61, 4.67, 27.66], [5.71, 1.73, 46.87], [3.81, 9.27, 45.78], [5.72, 0.91, 44.75], [5.71, 10.94, 44.6], [3.81, 1.7, 43.5], [3.81, 11.74, 43.45], [5.71, 3.25, 42.24], [3.81, 10.98, 41.3], [5.72, 1.72, 40.03], [3.81, 0.15, 39.07], [5.72, 2.53, 37.9], [5.71, 11.04, 37.74], [3.81, 1.72, 36.75], [3.81, 10.22, 36.59], [5.72, 0.26, 35.42], [3.81, 11.04, 34.46], [5.71, 1.78, 33.2], [3.81, 9.52, 32.22], [5.71, 1.01, 31.08], [5.71, 11.08, 31.21], [3.78, 1.8, 29.95], [3.87, 11.74, 30.1], [5.71, 3.32, 28.87], [3.89, 11.35, 27.92], [5.71, 7.91, 46.87], [3.81, 3.1, 45.78], [5.72, 7.09, 44.75], [5.71, 4.76, 44.6], [3.81, 7.88, 43.5], [3.81, 5.56, 43.45], [5.71, 9.42, 42.24], [3.81, 4.81, 41.3], [5.72, 7.89, 40.03], [3.81, 6.32, 39.07], [5.72, 8.71, 37.9], [5.71, 4.86, 37.74], [3.81, 7.9, 36.75], [3.81, 4.05, 36.59], [5.72, 6.44, 35.42], [3.81, 4.87, 34.46], [5.71, 7.96, 33.2], [3.81, 3.35, 32.3], [5.71, 7.31, 30.99], [5.71, 4.92, 30.96], [3.85, 8.06, 29.67], [3.84, 5.78, 29.75], [5.7, 9.44, 27.52], [3.82, 4.67, 27.66]], "largest_force_eV_per_A": 0.074}, "notes_on_the_results": {"warnings": ["SrTa₂O₆'s bare levels, and so the dipole, are those of its partly filled plane, and may be far from a real surface's. So may the line-up, where the crystals hardly bond."]}, "run_times": ["structure search with the learned potential PET-MAD and D3 (240 atoms): 561 s on 16 vCPUs (Intel Xeon).", "r²SCAN+rVV10 potentials and edges of a bulk crystal in our DFT code, 2 runs (16 to 36 atoms): 5 to 10 s each on 16 vCPUs (AMD EPYC).", "HSE06 band edges of a bulk crystal in our DFT code (36 atoms): 20 s on 60 vCPUs (AMD EPYC).", "HSE06 band edges of a bulk crystal in our DFT code (16 atoms): 10 s on 16 vCPUs (AMD EPYC).", "r²SCAN+rVV10 relaxation of a slab in our DFT code, 7 runs (96 to 240 atoms): 48 to 1,311 s each on 16 vCPUs (AMD EPYC, Intel Xeon).", "r²SCAN+rVV10 single point of a slab in our DFT code, 7 runs (96 to 240 atoms): 31 to 805 s each on 16 vCPUs (AMD EPYC, Intel Xeon)."]}